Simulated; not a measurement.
{"material": "Pm-3m HoMg(110) on P3₁21 Te(10-10)", "family": "metals on semiconductors and insulators", "design": {"substrate": "Te", "film": "HoMg", "fit": 1}, "method": "One abrupt interface between two stoichiometric slabs in vacuum, at 0 K, with the film strained to the substrate. Indices are on the axes of each space group's standard setting. Each crystal was relaxed beforehand in r²SCAN+rVV10 in VASP. The learned potential PET-MAD ranked its faces and endings, and with D3 chose the arrangement, and but for magnetic metals and some other magnets set the film's thinning and inner displacements and each slab's far face, which DFT holds as they are. r²SCAN+rVV10 in our DFT code (PAW, 480 eV, dipole correction) relaxed up to 6 Å on each side of the interface, and the same atoms of each slab alone, for up to three pairs of endings. The values are those of the pair with the highest work of separation less the cost of its two cuts, which is the potential's less what the bare slabs gain in DFT. Band edges are those of the unstrained bulk crystals in HSE06, plus any spin–orbit shift from r²SCAN in VASP, lined up by the atoms' potentials in each slab's middle, and followed to the interface along any field there.", "check_against_measurements": {"summary": "The barriers were compared with published measurements on 249 pairs, whatever face was measured and with a pair's two barriers related by its measured gap, and were 0.45 eV off for electrons and 0.53 for holes (root mean square), with the largest misses on wide gaps. Their differences between two substrates under one metal beat predicting none, though for electrons only narrowly without the gaps of over 5 eV, but those between two metals on one substrate didn't: they were 0.44 eV off against 0.38, though 70% of those measured at 0.2 eV or more had the right sign. The works were compared with those of 62 pairs, mostly from liquid drops on ceramics or glass and then raised by 28% (the median by which the solid metals' calculated surface energies exceed their liquids' measured surface tensions), and were 0.76 J/m² too high on average, most of all on nitrides, SiC and diamond, and their differences were worse than predicting none (1.04 against 0.54 J/m²). The dipole is unchecked. Where two metals' barriers were calculated to differ by 0.65 eV or more, the measured difference was typically a third of that, so a ranking of metals is the calculation's, and may not hold in real contacts. The 25 electron barriers that were calculated at 0.6 eV or less, with 1.5 eV or more for holes, were 0.5 eV too low on average. About a fifth of the library was added after this comparison: most of its magnets, ordered alloys and semimetals, every crystal of over 24 atoms, and those with Pr, Nd or a noble gas. Eleven electron barriers with those metals, seven of them Cr's, were then 0.77 eV off, or 0.43 without Cr on BN, which was 2.2 eV too low. Three more were stopped unfinished.", "properties": {"electron barrier": {"bar": "missed, with an error in a change of substrate of 0.63 eV, against a bar of 0.40 and 1.31 for predicting no change", "least_change_taken_as_resolved": "0.65 eV"}, "hole barrier": {"bar": "missed, with an error in a change of substrate of 0.80 eV, against a bar of 0.40 and 1.71 for predicting no change", "least_change_taken_as_resolved": "0.8 eV"}}, "failed": {"a barrier's change between two metals on one substrate": "an error of 0.44 eV, against a bar of 0.40 and 0.38 for predicting no change", "work of separation": "an error in a change of 1.04 J/m², against a bar of 0.45 and 0.54 for predicting no change"}}, "known_limit": "Against measurements of liquid metals on crystals with a gap, this method's works of separation did worse than predicting no change. They are those of ideal, clean faces, and can be many times the measured ones, above all on diamond, SiC and nitrides. Where our DFT code holds a lanthanide's 4f shell in the core, it uses pslibrary's PAW files with an added f projector. That projector was set by agreement with VASP, so a repeat in VASP isn't wholly independent.", "warnings": ["The 4f electrons of Ho are held in the core, as for a trivalent atom, by pslibrary's PAW files with an added f projector that was set by agreement with VASP.", "Nothing tests how far the two crystals would react in time, or whether this interface could be grown. Other faces, endings or oxygen contents can give very different values."], "caution": "Some of these results are doubtful; see the notes after them.", "substrate": {"formula": "Te", "space_group": "P3_121", "lattice_lengths_A": [4.467, 4.467, 5.95], "face": "(10-10)", "cells_in_the_ending": 1, "outer_planes_before_relaxing": "Te, Te at 1.0 Å, Te at 2.1 Å", "hse06_gap_eV": 0.41, "r2scan_rvv10_gap_without_spin_orbit_coupling_eV": 0.34, "spin_orbit_coupling_included": true, "bare_ionisation_energy_eV": 4.7, "bare_electron_affinity_eV": 4.29}, "film": {"formula": "HoMg", "space_group": "Pm-3m", "lattice_lengths_A": [3.764, 3.764, 3.764], "face": "(110)", "cells_in_the_ending": 1, "outer_planes_before_relaxing": "HoMg, HoMg at 2.7 Å", "on_the_relaxed_bare_face": "each element's outermost atom lies at a depth of 0.0 Å for Mg and 0.4 Å for Ho", "note": "The lattice lengths are the unstrained crystal's, and the bare levels the strained film's.", "bare_work_function_eV": 3.8}, "fit": "4 cells of HoMg(110) on 3 of Te(10-10), with [001] along [1-21-3], in 79.7 Å² and 94 atoms; the film is strained by +2.8% and −3.2% in the plane and +0.5% along its normal", "values": {"electron_barrier_eV": 0.45, "hole_barrier_eV": -0.04, "work_of_separation_J_per_m2": 2.41, "shortest_distance_across_A": 2.71, "interface_dipole_eV": -0.94}, "standard_errors": {"electron_barrier_eV": 0.2, "hole_barrier_eV": 0.2, "interface_dipole_eV": 0.2}, "definitions": {"electron_barrier_eV": "The substrate's conduction edge less the Fermi level.", "hole_barrier_eV": "The Fermi level less the substrate's valence edge.", "work_of_separation_J_per_m2": "The energy to part the interface into two relaxed slabs, with the film still strained.", "shortest_distance_across_A": "The shortest distance between an atom of the substrate and one of the film.", "interface_dipole_eV": "How far joining raises the film's levels against the substrate's, from where a common vacuum level puts them.", "standard_errors": "Rough allowances for tied endings, a field in a slab, charge in r²SCAN's bands or a semimetal's gap on the k-mesh. They aren't statistical, and leave out the method's own error."}, "search": ["the learned potential PET-MAD, with D3's dispersion, relaxed 32 placings, and has a work of separation of 2.45 J/m² for this one", "Te ends, before relaxing and in one cell of its face, in Te, Te at 1.0 Å, Te at 2.1 Å", "HoMg ends, before relaxing and in one cell of its face, in HoMg, HoMg at 2.7 Å", "the potential has no spin, and was given Y in place of Ho"], "other_endings": [], "bonding": "shortest distance across 2.71 Å (Mg–Te, the film's atom first); contacts within 1.17 times their covalent radii and 0.7 Å of both atoms' shortest: Mg–Te 10.0 per nm² at 2.71–2.96 Å, Ho–Te 15.1 per nm² at 2.85–3.00 Å", "structure": {"cell_A": [[4.467, 5.95, 0.0], [-8.933, 5.95, 0.0], [0.0, 0.0, 48.0]], "symbols": "Te Te Te Te Te Te Te Te Te Te Te Te Te Te Te Te Te Te Te Te Te Te Te Te Te Te Te Te Te Te Te Te Te Te Te Te Te Te Te Te Te Te Te Te Te Te Te Te Te Te Te Te Te Te Ho Mg Ho Mg Ho Mg Ho Mg Ho Mg Ho Mg Ho Mg Ho Mg Ho Mg Ho Mg Ho Mg Ho Mg Ho Mg Ho Mg Ho Mg Ho Mg Ho Mg Ho Mg Ho Mg Ho Mg", "substrate_atoms": 54, "positions_from_the_learned_potential_A": [[-1.72, 5.84, 6.66], [-3.4, 7.85, 7.57], [-1.65, 9.83, 8.68], [-3.89, 5.94, 10.58], [-1.18, 7.93, 11.59], [-3.87, 9.92, 12.62], [-1.64, 5.95, 14.43], [-3.42, 7.93, 15.46], [-1.64, 9.92, 16.48], [-3.87, 5.95, 18.3], [-1.18, 7.93, 19.33], [-3.87, 9.92, 20.35], [-1.64, 5.95, 22.17], [-3.42, 7.93, 23.19], [-5.63, 4.58, 24.5], [-4.16, 6.81, 25.54], [-1.88, 7.12, 29.2], [-3.66, 10.5, 28.15], [-6.18, 5.84, 6.66], [1.07, 1.9, 7.57], [2.82, 3.88, 8.68], [-8.36, 5.94, 10.58], [-5.65, 7.93, 11.59], [0.59, 3.97, 12.62], [-6.11, 5.95, 14.43], [1.05, 1.98, 15.46], [2.83, 3.97, 16.48], [-8.34, 5.95, 18.3], [-5.65, 7.93, 19.33], [0.59, 3.97, 20.35], [-6.11, 5.95, 22.17], [1.05, 1.98, 23.19], [3.31, 4.57, 24.5], [0.24, 0.86, 25.54], [-5.99, 7.7, 28.22], [-0.06, 3.75, 28.08], [2.75, 5.84, 6.66], [1.07, 7.85, 7.57], [-1.65, 3.88, 8.68], [0.57, 5.94, 10.58], [-1.18, 1.98, 11.59], [-3.87, 3.97, 12.62], [2.83, 5.95, 14.43], [1.05, 7.93, 15.46], [-1.64, 3.97, 16.48], [0.59, 5.95, 18.3], [-1.18, 1.98, 19.33], [-3.87, 3.97, 20.35], [2.83, 5.95, 22.17], [1.05, 7.93, 23.19], [-1.19, 4.51, 24.46], [0.17, 6.78, 25.5], [2.27, 6.54, 28.24], [-4.12, 4.16, 28.56], [-4.09, 8.59, 41.15], [-0.73, 8.6, 41.34], [-1.86, 7.11, 38.64], [-2.97, 10.08, 38.53], [-4.1, 8.6, 35.89], [-0.75, 8.6, 35.89], [-1.86, 7.11, 33.21], [-2.91, 10.1, 33.05], [-4.17, 8.61, 30.33], [-0.54, 8.79, 30.87], [0.38, 5.62, 41.15], [3.73, 5.62, 41.34], [2.61, 4.13, 38.64], [1.49, 7.11, 38.53], [0.37, 5.63, 35.89], [3.72, 5.63, 35.89], [2.59, 4.13, 33.17], [1.51, 7.19, 33.02], [0.41, 5.62, 30.29], [3.81, 5.7, 30.41], [-6.32, 5.62, 41.15], [-2.97, 5.62, 41.34], [-4.09, 4.13, 38.64], [-5.21, 7.11, 38.53], [-6.33, 5.63, 35.89], [-2.98, 5.63, 35.89], [-4.1, 4.14, 33.48], [-5.21, 7.04, 33.05], [-6.32, 5.58, 30.12], [-3.2, 5.46, 30.88], [-1.86, 2.64, 41.15], [1.5, 2.64, 41.34], [0.37, 1.16, 38.64], [-0.74, 4.13, 38.53], [-1.87, 2.65, 35.89], [1.48, 2.65, 35.89], [0.38, 1.16, 33.16], [-0.84, 4.11, 33.02], [-1.89, 2.76, 30.06], [1.37, 2.6, 30.38]], "relaxed_positions_A": [[-1.72, 5.84, 6.66], [-3.4, 7.85, 7.57], [-1.65, 9.83, 8.68], [-3.89, 5.94, 10.58], [-1.18, 7.93, 11.59], [-3.87, 9.92, 12.62], [-1.64, 5.95, 14.43], [-3.42, 7.93, 15.46], [-1.64, 9.92, 16.48], [-3.87, 5.95, 18.3], [-1.18, 7.93, 19.33], [-3.87, 9.92, 20.35], [-1.64, 5.95, 22.17], [-3.42, 7.93, 23.19], [-5.73, 4.44, 24.39], [-4.04, 6.68, 25.49], [-1.88, 7.14, 28.95], [-3.62, 10.54, 28.1], [-6.18, 5.84, 6.66], [1.07, 1.9, 7.57], [2.82, 3.88, 8.68], [-8.36, 5.94, 10.58], [-5.65, 7.93, 11.59], [0.59, 3.97, 12.62], [-6.11, 5.95, 14.43], [1.05, 1.98, 15.46], [2.83, 3.97, 16.48], [-8.34, 5.95, 18.3], [-5.65, 7.93, 19.33], [0.59, 3.97, 20.35], [-6.11, 5.95, 22.17], [1.05, 1.98, 23.19], [3.21, 4.44, 24.4], [0.39, 0.71, 25.49], [-6.04, 7.78, 28.17], [-0.13, 3.72, 28.09], [2.75, 5.84, 6.66], [1.07, 7.85, 7.57], [-1.65, 3.88, 8.68], [0.57, 5.94, 10.58], [-1.18, 1.98, 11.59], [-3.87, 3.97, 12.62], [2.83, 5.95, 14.43], [1.05, 7.93, 15.46], [-1.64, 3.97, 16.48], [0.59, 5.95, 18.3], [-1.18, 1.98, 19.33], [-3.87, 3.97, 20.35], [2.83, 5.95, 22.17], [1.05, 7.93, 23.19], [-1.3, 4.38, 24.36], [0.3, 6.68, 25.46], [2.3, 6.51, 28.23], [-4.1, 4.16, 28.58], [-4.08, 8.61, 41.08], [-0.73, 8.61, 41.27], [-1.86, 7.12, 38.57], [-2.97, 10.1, 38.46], [-4.1, 8.61, 35.81], [-0.75, 8.61, 35.81], [-1.87, 7.13, 33.18], [-2.92, 10.12, 32.95], [-4.13, 8.61, 30.19], [-0.65, 8.73, 30.77], [0.38, 5.63, 41.08], [3.74, 5.63, 41.27], [2.61, 4.14, 38.57], [1.5, 7.12, 38.46], [0.37, 5.64, 35.81], [3.72, 5.64, 35.81], [2.6, 4.14, 33.16], [1.47, 7.16, 32.97], [0.36, 5.65, 30.18], [3.84, 5.72, 30.41], [-6.32, 5.63, 41.08], [-2.96, 5.63, 41.27], [-4.09, 4.14, 38.57], [-5.2, 7.12, 38.46], [-6.33, 5.64, 35.81], [-2.98, 5.64, 35.81], [-4.09, 4.15, 33.37], [-5.2, 7.08, 32.96], [-6.27, 5.63, 30.03], [-3.1, 5.54, 30.77], [-1.85, 2.65, 41.08], [1.5, 2.66, 41.27], [0.38, 1.17, 38.57], [-0.74, 4.15, 38.46], [-1.86, 2.66, 35.81], [1.49, 2.66, 35.81], [0.37, 1.18, 33.17], [-0.8, 4.15, 32.96], [-1.92, 2.72, 30.06], [1.36, 2.6, 30.38]], "largest_force_eV_per_A": 0.075}, "notes_on_the_results": {"warnings": ["The Fermi level has reached r²SCAN's own valence band, whose carriers hold it back, so the barriers are less sure. The edges are read just behind the relaxed atoms.", "A negative barrier's size isn't reliable, since the edges were corrected after the charge had settled, and the k-mesh misses the band's extremum. It means that there is little or no barrier, and that the other is about the gap.", "The joined cell has rearranged, moving an atom of Te in Te by 2.2 Å, and another search could end elsewhere.", "The crystals have begun to react or mix, and the values include that. These atoms have lost at least half of their shortest bonds to their own crystal, and are bonded to the other: 2 Te of Te (from Te to Mg)."]}, "run_times": ["structure search with the learned potential PET-MAD and D3 (94 atoms): 237 s on 16 vCPUs (AMD EPYC).", "r²SCAN+rVV10 potentials and edges of a bulk crystal in our DFT code (3 atoms): 4 s on 16 vCPUs (AMD EPYC).", "HSE06 band edges of a bulk crystal in our DFT code (3 atoms): 7 s on 16 vCPUs (AMD EPYC).", "r²SCAN+rVV10 relaxation of a slab in our DFT code, 3 runs (40 to 94 atoms): 49 to 276 s each on 16 vCPUs (AMD EPYC, Intel Xeon).", "r²SCAN+rVV10 single point of a slab in our DFT code, 3 runs (40 to 94 atoms): 40 to 377 s each on 16 vCPUs (AMD EPYC, Intel Xeon)."]}